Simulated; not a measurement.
{"material": "F-43m ScNiSb(110) on I-42d ZnSnAs₂(110)", "family": "junctions of semiconductors and insulators", "design": {"substrate": "ZnSnAs2", "film": "ScNiSb", "fit": 1}, "method": "One abrupt interface between two stoichiometric slabs in vacuum, at 0 K, with the film strained to the substrate. Indices are on the axes of each space group's standard setting. Each crystal was relaxed beforehand in r²SCAN+rVV10 in VASP. The learned potential PET-MAD ranked its faces and endings, and with D3 chose the arrangement, and but for magnetic metals and some other magnets set the film's thinning and inner displacements and each slab's far face, which DFT holds as they are. r²SCAN+rVV10 in our DFT code (PAW, 480 eV, dipole correction) relaxed up to 6 Å on each side of the interface, and the same atoms of each slab alone, for up to three pairs of endings. The values are those of the pair with the highest work of separation less the cost of its two cuts, which is the potential's less what the bare slabs gain in DFT. Band edges are those of the unstrained bulk crystals in HSE06, plus any spin–orbit shift from r²SCAN in VASP, lined up by the atoms' potentials in each slab's middle, and followed to the interface along any field there.", "check_against_measurements": {"summary": "The valence offsets were compared with published measurements on 103 pairs, whatever face was measured, and the conduction offsets on 40, many of them derived from measured gaps. They were 0.91 and 0.93 eV off (root mean square). Half of the valence offsets were within 0.38 eV, but 19 missed by over 1 eV, and the worst by 3.9 eV. Sorted afterwards, those with a face that is said to be made neutral by a partly filled plane, or with a warning of a field, did no better than predicting no change, and those with a gap of over 6 eV were about 1.2 eV off. The work and the dipole are unchecked. About a fifth of the library was added after this comparison: most of its magnets, ordered alloys and semimetals, every crystal of over 24 atoms, and those with Pr, Nd or a noble gas.", "properties": {"valence offset": {"bar": "missed, with a mean error in a change of 0.92 eV, against a bar of 0.35 and 1.76 for predicting no change", "least_change_taken_as_resolved": "0.95 eV"}, "conduction offset": {"bar": "missed, with a mean error in a change of 0.70 eV, against a bar of 0.35 and 1.42 for predicting no change", "least_change_taken_as_resolved": "0.95 eV"}}}, "known_limit": "Our DFT code often warns that a k-mesh, which is shifted off Γ, lacks the crystal's symmetry. For 107 bulk crystals with that warning, the HSE06 gaps were within 0.1 eV of VASP's. Its effect on the slabs is untested.", "warnings": ["Nothing tests how far the two crystals would react in time, or whether this interface could be grown. Other faces, endings or oxygen contents can give very different values."], "caution": "Some of these results are doubtful; see the notes after them.", "substrate": {"formula": "ZnSnAs2", "space_group": "I-42d", "lattice_lengths_A": [5.851, 5.851, 11.709], "face": "(110)", "cells_in_the_ending": 1, "outer_planes_before_relaxing": "ZnSnAs₂, ZnSnAs₂ at 2.2 Å", "on_the_relaxed_bare_face": "each element's outermost atom lies at a depth of 0.0 Å for As, 0.7 Å for Sn and 0.8 Å for Zn", "hse06_gap_eV": 0.64, "r2scan_rvv10_gap_without_spin_orbit_coupling_eV": 0.35, "spin_orbit_coupling_included": true, "bare_ionisation_energy_eV": 5.13, "bare_electron_affinity_eV": 4.48}, "film": {"formula": "ScNiSb", "space_group": "F-43m", "lattice_lengths_A": [6.066, 6.066, 6.066], "face": "(110)", "cells_in_the_ending": 1, "outer_planes_before_relaxing": "ScNiSb, ScNiSb at 2.1 Å", "on_the_relaxed_bare_face": "each element's outermost atom lies at a depth of 0.0 Å for Sb, 0.2 Å for Sc and 0.4 Å for Ni", "note": "The lattice lengths are the unstrained crystal's, and the bare levels the strained film's.", "hse06_gap_eV": 0.36, "r2scan_rvv10_gap_without_spin_orbit_coupling_eV": 0.35, "spin_orbit_coupling_included": true, "bare_ionisation_energy_eV": 3.98, "bare_electron_affinity_eV": 3.62}, "fit": "2 cells of ScNiSb(110) on 1 of ZnSnAs₂(110), with [1-1-2] along [1-11], in 48.4 Å² and 110 atoms; the film is strained by −3.5% and −3.5% in the plane and +2.4% along its normal", "values": {"valence_offset_eV": 0.84, "conduction_offset_eV": 0.55, "work_of_separation_J_per_m2": 2.11, "shortest_distance_across_A": 2.38, "interface_dipole_eV": -0.31, "alignment": "a broken gap (type III), with the lower conduction edge in ZnSnAs₂ and the higher valence edge in ScNiSb"}, "standard_errors": {"valence_offset_eV": 0.2, "conduction_offset_eV": 0.2, "interface_dipole_eV": 0.2}, "definitions": {"valence_offset_eV": "The film's valence edge less the substrate's.", "conduction_offset_eV": "The film's conduction edge less the substrate's.", "work_of_separation_J_per_m2": "The energy to part the interface into two relaxed slabs, with the film still strained.", "shortest_distance_across_A": "The shortest distance between an atom of the substrate and one of the film.", "interface_dipole_eV": "How far joining raises the film's levels against the substrate's, from where a common vacuum level puts them.", "standard_errors": "Rough allowances for tied endings, a field in a slab, charge in r²SCAN's bands or a semimetal's gap on the k-mesh. They aren't statistical, and leave out the method's own error."}, "search": ["the learned potential PET-MAD, with D3's dispersion, relaxed 32 placings, and has a work of separation of 2.16 J/m² for this one", "ZnSnAs₂ ends, before relaxing and in one cell of its face, in ZnSnAs₂, ZnSnAs₂ at 2.2 Å", "ScNiSb ends, before relaxing and in one cell of its face, in ScNiSb, ScNiSb at 2.1 Å"], "other_endings": [], "bonding": "shortest distance across 2.38 Å (Ni–As, the film's atom first); contacts within 1.17 times their covalent radii and 0.7 Å of both atoms' shortest: Ni–As 4.1 per nm² at 2.38–2.40 Å, Sc–Zn 2.1 per nm² at 2.72 Å, Sb–Zn 2.1 per nm² at 2.72 Å, Sc–As 8.3 per nm² at 2.84–2.99 Å, Sb–Sn 2.1 per nm² at 2.86 Å, Sc–Sn 2.1 per nm² at 2.88 Å", "structure": {"cell_A": [[7.169, 0.0, 0.0], [-2.394, 6.757, 0.0], [0.0, 0.0, 60.48]], "symbols": "As Zn Sn As As Zn Sn As As Zn Sn As As Zn Sn As As Zn Sn As As Zn Sn As As Zn Sn As As Zn Sn As As Zn Sn As As Zn Sn As As Zn Sn As Sc Ni Sb Sc Ni Sb Sc Ni Sb Sc Ni Sb Sc Ni Sb Sc Ni Sb Sc Ni Sb Sc Ni Sb Sc Ni Sb Sc Ni Sb Sc Ni Sb Sc Ni Sb Sc Ni Sb Sc Ni Sb Sc Ni Sb Sc Ni Sb Sc Ni Sb Sc Ni Sb Sc Ni Sb Sc Ni Sb Sc Ni Sb Sc Ni Sb", "substrate_atoms": 44, "positions_from_the_learned_potential_A": [[4.86, 4.08, 7.73], [2.67, 3.09, 8.39], [-2.02, 6.59, 8.35], [2.6, 0.79, 7.67], [1.25, 4.32, 9.91], [3.51, 0.04, 9.85], [-1.18, 3.35, 9.98], [5.87, 0.74, 10.11], [2.34, 0.76, 11.94], [-2.39, 6.75, 12.08], [2.39, 3.39, 12.06], [4.85, 4.29, 12.17], [6.03, 0.92, 14.03], [-1.2, 3.38, 14.13], [3.58, 0.0, 14.13], [1.14, 4.14, 14.22], [4.72, 4.14, 16.1], [2.39, 3.38, 16.19], [-0.0, 0.0, 16.19], [2.45, 0.92, 16.29], [1.25, 4.3, 18.17], [1.19, 6.76, 18.26], [-1.2, 3.38, 18.26], [5.92, 0.77, 18.36], [2.33, 0.77, 20.23], [-0.0, 0.0, 20.33], [2.39, 3.38, 20.33], [4.83, 4.3, 20.43], [6.03, 0.92, 22.3], [5.97, 3.38, 22.4], [3.58, 0.0, 22.4], [1.14, 4.14, 22.5], [4.72, 4.14, 24.39], [2.41, 3.35, 24.4], [-2.38, 6.75, 24.44], [2.46, 0.92, 24.6], [1.21, 4.36, 26.31], [3.56, 0.04, 26.62], [5.97, 3.37, 26.55], [5.91, 0.76, 26.59], [2.51, 0.67, 28.74], [0.05, 0.09, 28.47], [2.31, 3.36, 28.39], [4.89, 4.25, 28.79], [3.6, 2.55, 52.6], [-1.14, 3.36, 52.48], [1.24, 4.22, 52.81], [-0.01, 2.57, 50.48], [2.38, 3.41, 50.44], [4.78, 4.25, 50.45], [3.57, 2.57, 48.27], [5.96, 3.41, 48.27], [1.2, 4.24, 48.28], [-0.02, 2.57, 46.1], [2.37, 3.42, 46.1], [2.4, 0.86, 46.1], [-1.21, 5.95, 43.91], [5.96, 3.42, 43.91], [1.2, 4.24, 43.9], [-0.02, 2.57, 41.71], [2.37, 3.42, 41.71], [2.4, 0.86, 41.71], [3.57, 2.57, 39.52], [5.96, 3.42, 39.52], [1.2, 4.24, 39.51], [-0.02, 2.57, 37.32], [2.37, 3.42, 37.32], [2.4, 0.86, 37.32], [3.57, 2.57, 35.14], [5.96, 3.41, 35.15], [1.2, 4.24, 35.13], [-0.04, 2.55, 32.94], [2.37, 3.41, 32.98], [2.4, 0.86, 32.98], [3.58, 2.54, 30.82], [5.93, 3.43, 30.78], [1.14, 4.28, 30.84], [-1.18, 5.93, 52.6], [1.25, 6.74, 52.48], [6.02, 0.84, 52.81], [2.37, 5.95, 50.48], [-0.01, 0.03, 50.44], [2.39, 0.87, 50.45], [-1.22, 5.95, 48.27], [3.57, 0.04, 48.27], [5.98, 0.87, 48.28], [2.37, 5.95, 46.1], [7.15, 0.04, 46.1], [4.79, 4.24, 46.1], [3.57, 2.57, 43.91], [3.57, 0.04, 43.91], [5.98, 0.86, 43.9], [2.37, 5.95, 41.71], [7.15, 0.04, 41.71], [4.79, 4.24, 41.71], [-1.21, 5.95, 39.52], [3.57, 0.04, 39.52], [5.98, 0.86, 39.51], [2.37, 5.95, 37.32], [7.15, 0.04, 37.32], [4.79, 4.24, 37.32], [-1.21, 5.95, 35.15], [3.57, 0.03, 35.16], [5.98, 0.87, 35.15], [2.39, 5.97, 32.95], [-0.01, 0.04, 32.99], [4.79, 4.25, 32.97], [-1.23, 5.98, 30.81], [3.55, 0.05, 30.8], [5.97, 0.86, 30.74]], "relaxed_positions_A": [[4.86, 4.08, 7.73], [2.67, 3.09, 8.39], [-2.02, 6.59, 8.35], [2.6, 0.79, 7.67], [1.25, 4.32, 9.91], [3.51, 0.04, 9.85], [-1.18, 3.35, 9.98], [5.87, 0.74, 10.11], [2.34, 0.76, 11.94], [-2.39, 6.75, 12.08], [2.39, 3.39, 12.06], [4.85, 4.29, 12.17], [6.03, 0.92, 14.03], [-1.2, 3.38, 14.13], [3.58, 0.0, 14.13], [1.14, 4.14, 14.22], [4.72, 4.14, 16.1], [2.39, 3.38, 16.19], [0.0, 0.0, 16.19], [2.45, 0.92, 16.29], [1.25, 4.3, 18.17], [1.19, 6.76, 18.26], [-1.2, 3.38, 18.26], [5.92, 0.77, 18.36], [2.33, 0.77, 20.23], [0.0, 0.0, 20.33], [2.39, 3.38, 20.33], [4.83, 4.3, 20.43], [6.03, 0.92, 22.3], [5.97, 3.38, 22.4], [3.58, 0.0, 22.4], [1.14, 4.14, 22.5], [4.73, 4.14, 24.39], [2.41, 3.35, 24.41], [-2.38, 6.75, 24.45], [2.45, 0.91, 24.59], [1.21, 4.35, 26.31], [3.54, 0.04, 26.63], [5.97, 3.38, 26.57], [5.9, 0.76, 26.59], [2.52, 0.67, 28.75], [0.05, 0.09, 28.46], [2.31, 3.35, 28.39], [4.88, 4.25, 28.81], [3.6, 2.55, 52.63], [-1.13, 3.36, 52.51], [1.24, 4.21, 52.84], [-0.01, 2.57, 50.51], [2.38, 3.41, 50.47], [4.78, 4.25, 50.48], [3.57, 2.57, 48.3], [5.96, 3.41, 48.3], [1.2, 4.24, 48.31], [-0.01, 2.57, 46.13], [2.38, 3.41, 46.13], [2.4, 0.86, 46.13], [-1.21, 5.95, 43.94], [5.96, 3.41, 43.94], [1.2, 4.24, 43.94], [-0.01, 2.57, 41.74], [2.38, 3.41, 41.74], [2.4, 0.86, 41.74], [3.57, 2.57, 39.55], [5.96, 3.41, 39.55], [1.2, 4.24, 39.55], [-0.01, 2.57, 37.35], [2.38, 3.41, 37.35], [2.4, 0.86, 37.35], [3.57, 2.57, 35.16], [5.96, 3.41, 35.16], [1.2, 4.24, 35.15], [-0.03, 2.55, 32.96], [2.38, 3.41, 32.96], [2.39, 0.86, 33.0], [3.59, 2.53, 30.83], [5.92, 3.44, 30.79], [1.14, 4.28, 30.83], [-1.18, 5.92, 52.63], [1.25, 6.74, 52.51], [6.02, 0.83, 52.84], [2.38, 5.94, 50.51], [-0.01, 0.03, 50.47], [2.39, 0.87, 50.48], [-1.21, 5.95, 48.3], [3.57, 0.03, 48.3], [5.98, 0.86, 48.31], [2.37, 5.95, 46.13], [7.16, 0.03, 46.13], [4.79, 4.24, 46.13], [3.57, 2.57, 43.94], [3.57, 0.03, 43.94], [5.99, 0.86, 43.94], [2.37, 5.95, 41.74], [7.16, 0.03, 41.74], [4.79, 4.24, 41.74], [-1.21, 5.95, 39.55], [3.57, 0.03, 39.55], [5.99, 0.86, 39.55], [2.37, 5.95, 37.35], [7.16, 0.03, 37.35], [4.79, 4.24, 37.35], [-1.21, 5.95, 35.17], [3.58, 0.03, 35.17], [5.98, 0.86, 35.17], [2.39, 5.96, 32.96], [-0.0, 0.03, 32.99], [4.79, 4.25, 32.98], [-1.23, 5.99, 30.79], [3.55, 0.05, 30.82], [5.97, 0.87, 30.75]], "largest_force_eV_per_A": 0.034}, "notes_on_the_results": {"warnings": ["In the slab of ScNiSb, the elements' potentials have shifted from the bulk's by amounts that differ by 0.37 eV, and their mean places its edges.", "Alone, the slab of ScNiSb has states deep in its gap, as a face that isn't fully reconstructed does. Its bare levels, the dipole and the work may therefore be far from a real surface's, and so may the line-up where the crystals hardly bond.", "In r²SCAN's narrower gaps the two crystals' bands overlap, so charge that passes between them may make the offsets too small."]}, "run_times": ["structure search with the learned potential PET-MAD and D3 (110 atoms): 180 s on 16 vCPUs (AMD EPYC).", "r²SCAN+rVV10 potentials and edges of a bulk crystal in our DFT code, 2 runs (3 to 8 atoms): 5 to 6 s each on 16 vCPUs (AMD EPYC).", "HSE06 band edges of a bulk crystal in our DFT code, 2 runs (3 to 8 atoms): 9 to 17 s each on 16 vCPUs (AMD EPYC).", "r²SCAN+rVV10 relaxation of a slab in our DFT code, 3 runs (44 to 110 atoms): 121 to 715 s each on 16 vCPUs (Intel Xeon).", "r²SCAN+rVV10 single point of a slab in our DFT code, 3 runs (44 to 110 atoms): 64 to 479 s each on 16 vCPUs (Intel Xeon)."]}